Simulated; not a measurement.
{"material": "Fm-3m CaF₂(110) on P2₁2₁2₁ Ag₂GeO₃(001)", "family": "junctions of semiconductors and insulators", "design": {"substrate": "Ag2GeO3", "film": "CaF2", "fit": 1}, "method": "One abrupt interface between two stoichiometric slabs in vacuum, at 0 K, with the film strained to the substrate. Indices are on the axes of each space group's standard setting. Each crystal was relaxed beforehand in r²SCAN+rVV10 in VASP. The learned potential PET-MAD ranked its faces and endings, and with D3 chose the arrangement, and but for magnetic metals and some other magnets set the film's thinning and inner displacements and each slab's far face, which DFT holds as they are. r²SCAN+rVV10 in our DFT code (PAW, 480 eV, dipole correction) relaxed up to 6 Å on each side of the interface, and the same atoms of each slab alone, for up to three pairs of endings. The values are those of the pair with the highest work of separation less the cost of its two cuts, which is the potential's less what the bare slabs gain in DFT. Band edges are those of the unstrained bulk crystals in HSE06, plus any spin–orbit shift from r²SCAN in VASP, lined up by the atoms' potentials in each slab's middle, and followed to the interface along any field there.", "check_against_measurements": {"summary": "The valence offsets were compared with published measurements on 103 pairs, whatever face was measured, and the conduction offsets on 40, many of them derived from measured gaps. They were 0.91 and 0.93 eV off (root mean square). Half of the valence offsets were within 0.38 eV, but 19 missed by over 1 eV, and the worst by 3.9 eV. Sorted afterwards, those with a face that is said to be made neutral by a partly filled plane, or with a warning of a field, did no better than predicting no change, and those with a gap of over 6 eV were about 1.2 eV off. The work and the dipole are unchecked. About a fifth of the library was added after this comparison: most of its magnets, ordered alloys and semimetals, every crystal of over 24 atoms, and those with Pr, Nd or a noble gas.", "properties": {"valence offset": {"bar": "missed, with a mean error in a change of 0.92 eV, against a bar of 0.35 and 1.76 for predicting no change", "least_change_taken_as_resolved": "0.95 eV"}, "conduction offset": {"bar": "missed, with a mean error in a change of 0.70 eV, against a bar of 0.35 and 1.42 for predicting no change", "least_change_taken_as_resolved": "0.95 eV"}}}, "known_limit": "Our DFT code often warns that a k-mesh, which is shifted off Γ, lacks the crystal's symmetry. For 107 bulk crystals with that warning, the HSE06 gaps were within 0.1 eV of VASP's. Its effect on the slabs is untested.", "warnings": ["Nothing tests how far the two crystals would react in time, or whether this interface could be grown. Other faces, endings or oxygen contents can give very different values."], "caution": "Some of these results are doubtful; see the notes after them.", "substrate": {"formula": "Ag2GeO3", "space_group": "P2_12_12_1", "lattice_lengths_A": [4.652, 6.931, 10.489], "face": "(001)", "cells_in_the_ending": 1, "outer_planes_before_relaxing": "AgO, Ag at 1.1 Å, GeO₂ at 1.8 Å, GeO₂ at 2.9 Å", "on_the_relaxed_bare_face": "each element's outermost atom lies at a depth of 0.0 Å for Ag, 0.4 Å for O and 2.0 Å for Ge", "hse06_gap_eV": 1.24, "r2scan_rvv10_gap_without_spin_orbit_coupling_eV": 0.4, "spin_orbit_coupling_included": true, "bare_ionisation_energy_eV": 6.21, "bare_electron_affinity_eV": 4.97}, "film": {"formula": "CaF2", "space_group": "Fm-3m", "lattice_lengths_A": [5.427, 5.427, 5.427], "face": "(110)", "cells_in_the_ending": 1, "outer_planes_before_relaxing": "CaF₂, CaF₂ at 1.9 Å", "on_the_relaxed_bare_face": "each element's outermost atom lies at a depth of 0.0 Å for F and 0.2 Å for Ca", "note": "The lattice lengths are the unstrained crystal's, and the bare levels the strained film's.", "hse06_gap_eV": 9.49, "r2scan_rvv10_gap_without_spin_orbit_coupling_eV": 7.94, "spin_orbit_coupling_included": false, "bare_ionisation_energy_eV": 8.83, "bare_electron_affinity_eV": -0.66}, "fit": "3 cells of CaF₂(110) on 2 of Ag₂GeO₃(001), with [1-1-2] along [010], in 64.5 Å² and 210 atoms; the film is strained by +4.3% and −1.0% in the plane and −1.2% along its normal", "values": {"valence_offset_eV": -3.83, "conduction_offset_eV": 4.42, "work_of_separation_J_per_m2": 0.85, "shortest_distance_across_A": 2.22, "interface_dipole_eV": -1.2, "alignment": "straddling (type I), with the lower conduction edge in Ag₂GeO₃ and the higher valence edge in Ag₂GeO₃"}, "standard_errors": {}, "definitions": {"valence_offset_eV": "The film's valence edge less the substrate's.", "conduction_offset_eV": "The film's conduction edge less the substrate's.", "work_of_separation_J_per_m2": "The energy to part the interface into two relaxed slabs, with the film still strained.", "shortest_distance_across_A": "The shortest distance between an atom of the substrate and one of the film.", "interface_dipole_eV": "How far joining raises the film's levels against the substrate's, from where a common vacuum level puts them."}, "search": ["the learned potential PET-MAD, with D3's dispersion, relaxed 32 placings, and has a work of separation of 0.90 J/m² for this one", "Ag₂GeO₃ ends, before relaxing and in one cell of its face, in AgO, Ag at 1.1 Å, GeO₂ at 1.8 Å, GeO₂ at 2.9 Å", "CaF₂ ends, before relaxing and in one cell of its face, in CaF₂, CaF₂ at 1.9 Å"], "other_endings": [], "bonding": "shortest distance across 2.22 Å (Ca–O, the film's atom first); contacts within 1.17 times their covalent radii and 0.7 Å of both atoms' shortest: Ca–O 3.1 per nm² at 2.22–2.30 Å, F–Ag 4.7 per nm² at 2.30–2.35 Å", "structure": {"cell_A": [[0.0, 6.931, 0.0], [-9.303, 0.0, 0.0], [0.0, 0.0, 57.6]], "symbols": "Ag O Ag Ge O O O O Ge Ag O Ag Ag O Ag Ge O O O O Ge Ag O Ag Ag O Ag Ge O O O O Ge Ag O Ag Ag O Ag Ge O O O O Ge Ag O Ag Ag O Ag Ge O O O O Ge Ag O Ag Ag O Ag Ge O O O O Ge Ag O Ag Ag O Ag Ge O O O O Ge Ag O Ag Ag O Ag Ge O O O O Ge Ag O Ag Ag O Ag Ge O O O O Ge Ag O Ag Ag O Ag Ge O O O O Ge Ag O Ag Ca F F Ca F F Ca F F Ca F F Ca F F Ca F F Ca F F Ca F F Ca F F Ca F F Ca F F Ca F F Ca F F Ca F F Ca F F Ca F F Ca F F Ca F F Ca F F Ca F F Ca F F Ca F F Ca F F Ca F F Ca F F Ca F F Ca F F Ca F F Ca F F Ca F F", "substrate_atoms": 120, "positions_from_the_learned_potential_A": [[-2.36, 1.2, 7.23], [-3.54, 6.43, 6.6], [-4.7, 2.59, 7.99], [-4.34, 6.1, 8.05], [-0.84, 4.72, 8.09], [-0.5, 0.56, 8.71], [-2.65, 2.81, 9.0], [-3.24, 5.65, 9.43], [-2.03, 4.37, 9.4], [-1.87, 0.8, 10.28], [-1.33, 4.38, 11.02], [-4.53, 2.71, 11.23], [-0.02, 6.12, 11.67], [-3.25, 0.98, 11.88], [-2.75, 4.35, 12.78], [-2.43, 0.9, 13.42], [-1.29, 2.28, 13.46], [-1.64, 6.32, 13.68], [-3.96, 4.08, 14.51], [-3.61, 1.19, 14.73], [-0.11, 2.56, 14.77], [-0.42, 6.05, 15.41], [-0.93, 2.49, 16.31], [-2.41, 4.2, 16.46], [-2.24, 0.74, 16.97], [-3.72, 5.96, 17.12], [-4.23, 2.58, 18.02], [-4.55, 6.03, 18.67], [-1.04, 4.65, 18.7], [-0.69, 0.61, 18.93], [-3.01, 2.85, 19.75], [-3.37, 5.74, 19.98], [-2.22, 4.37, 20.01], [-1.9, 0.88, 20.66], [-1.4, 4.44, 21.56], [-4.56, 2.73, 21.71], [-0.09, 6.19, 22.22], [-3.25, 0.98, 22.37], [-2.75, 4.35, 23.27], [-2.43, 0.9, 23.91], [-1.29, 2.28, 23.95], [-1.64, 6.32, 24.17], [-3.96, 4.08, 25.0], [-3.61, 1.19, 25.22], [-0.11, 2.56, 25.26], [-0.42, 6.05, 25.9], [-0.99, 2.45, 26.75], [-2.41, 4.21, 26.97], [-2.21, 0.67, 27.53], [-3.75, 5.94, 27.65], [-4.23, 2.54, 28.46], [-4.51, 5.99, 29.23], [-1.0, 4.71, 29.08], [-0.59, 0.6, 29.56], [-2.84, 2.82, 30.06], [-3.28, 5.68, 30.5], [-2.07, 4.35, 30.46], [-2.24, 0.85, 31.17], [-1.16, 4.24, 31.88], [-4.34, 2.75, 31.7], [-7.01, 1.2, 7.23], [-8.19, 6.43, 6.6], [-0.05, 2.59, 7.99], [-8.99, 6.1, 8.05], [-5.49, 4.72, 8.09], [-5.15, 0.56, 8.71], [-7.3, 2.81, 9.0], [-7.89, 5.65, 9.43], [-6.68, 4.37, 9.4], [-6.52, 0.8, 10.28], [-5.98, 4.38, 11.02], [-9.18, 2.71, 11.23], [-4.67, 6.12, 11.67], [-7.9, 0.98, 11.88], [-7.4, 4.35, 12.78], [-7.08, 0.9, 13.42], [-5.94, 2.28, 13.46], [-6.29, 6.32, 13.68], [-8.62, 4.08, 14.51], [-8.26, 1.19, 14.73], [-4.76, 2.56, 14.77], [-5.07, 6.05, 15.41], [-5.58, 2.49, 16.31], [-7.06, 4.2, 16.46], [-6.89, 0.74, 16.97], [-8.38, 5.96, 17.12], [-8.88, 2.58, 18.02], [-9.2, 6.03, 18.67], [-5.69, 4.65, 18.7], [-5.34, 0.61, 18.93], [-7.67, 2.85, 19.75], [-8.02, 5.74, 19.98], [-6.87, 4.37, 20.01], [-6.56, 0.88, 20.66], [-6.05, 4.44, 21.56], [-9.22, 2.73, 21.71], [-4.74, 6.19, 22.22], [-7.9, 0.98, 22.37], [-7.4, 4.35, 23.27], [-7.08, 0.9, 23.91], [-5.94, 2.28, 23.95], [-6.29, 6.32, 24.17], [-8.62, 4.08, 25.0], [-8.26, 1.19, 25.22], [-4.76, 2.56, 25.26], [-5.07, 6.05, 25.9], [-5.6, 2.49, 26.78], [-7.03, 4.24, 27.02], [-6.83, 0.72, 27.52], [-8.35, 6.0, 27.62], [-8.91, 2.56, 28.38], [-9.11, 6.04, 29.2], [-5.62, 4.6, 29.28], [-5.28, 0.57, 29.52], [-7.58, 2.73, 30.0], [-7.92, 5.66, 30.47], [-6.85, 4.23, 30.53], [-6.68, 0.81, 31.3], [-6.17, 3.96, 32.07], [-9.18, 2.29, 31.59], [-6.96, 6.27, 50.81], [-4.66, 6.18, 50.99], [-6.16, 4.05, 51.0], [-6.96, 2.8, 49.17], [-7.73, 5.1, 49.06], [-6.18, 0.51, 49.06], [-6.96, 6.27, 47.16], [-4.62, 6.26, 47.2], [-6.2, 3.97, 47.2], [-6.96, 2.81, 45.29], [-7.73, 5.11, 45.29], [-6.19, 0.51, 45.29], [-6.96, 6.27, 43.4], [-4.62, 6.26, 43.4], [-6.19, 3.97, 43.4], [-6.96, 2.81, 41.5], [-7.73, 5.11, 41.5], [-6.19, 0.51, 41.5], [-6.96, 6.27, 39.6], [-4.62, 6.26, 39.61], [-6.19, 3.97, 39.61], [-6.94, 2.79, 37.74], [-7.77, 5.13, 37.66], [-6.22, 0.51, 37.73], [-7.06, 6.28, 35.76], [-4.76, 6.32, 35.83], [-6.14, 4.0, 35.86], [-6.91, 2.96, 34.02], [-7.91, 5.04, 34.08], [-6.22, 0.61, 33.55], [-0.76, 1.65, 50.81], [-7.76, 1.56, 50.99], [-9.26, 6.36, 51.0], [-0.76, 5.11, 49.17], [-1.53, 0.48, 49.06], [-9.29, 2.82, 49.06], [-0.76, 1.65, 47.16], [-7.72, 1.64, 47.2], [-9.3, 6.28, 47.2], [-0.76, 5.12, 45.29], [-1.52, 0.49, 45.29], [-9.3, 2.82, 45.29], [-0.76, 1.65, 43.4], [-7.73, 1.64, 43.4], [-9.3, 6.28, 43.4], [-0.76, 5.12, 41.5], [-1.52, 0.49, 41.5], [-9.3, 2.82, 41.5], [-0.76, 1.65, 39.6], [-7.73, 1.64, 39.61], [-9.3, 6.28, 39.61], [-0.77, 5.13, 37.72], [-1.51, 0.49, 37.73], [-9.27, 2.82, 37.68], [-0.71, 1.67, 35.8], [-7.64, 1.62, 35.8], [-0.14, 6.38, 35.75], [-0.86, 5.09, 33.92], [-1.72, 0.39, 33.38], [-9.19, 2.64, 33.87], [-3.86, 3.96, 50.81], [-1.56, 3.87, 50.99], [-3.06, 1.74, 51.0], [-3.86, 0.49, 49.17], [-4.63, 2.79, 49.06], [-3.08, 5.13, 49.06], [-3.86, 3.96, 47.16], [-1.52, 3.95, 47.2], [-3.09, 1.66, 47.2], [-3.86, 0.5, 45.29], [-4.62, 2.8, 45.29], [-3.09, 5.13, 45.29], [-3.86, 3.96, 43.4], [-1.52, 3.95, 43.4], [-3.09, 1.66, 43.4], [-3.86, 0.5, 41.5], [-4.62, 2.8, 41.5], [-3.09, 5.13, 41.5], [-3.86, 3.96, 39.6], [-1.52, 3.95, 39.61], [-3.09, 1.66, 39.61], [-3.86, 0.49, 37.74], [-4.59, 2.76, 37.68], [-3.1, 5.13, 37.66], [-3.83, 3.92, 35.79], [-1.49, 3.9, 35.78], [-2.99, 1.53, 35.78], [-3.93, 0.37, 34.04], [-4.57, 2.6, 34.02], [-3.17, 5.18, 34.02]], "relaxed_positions_A": [[-2.36, 1.2, 7.23], [-3.54, 6.43, 6.6], [-4.7, 2.59, 7.99], [-4.34, 6.1, 8.05], [-0.84, 4.72, 8.09], [-0.5, 0.56, 8.71], [-2.65, 2.81, 9.0], [-3.24, 5.65, 9.43], [-2.03, 4.37, 9.4], [-1.87, 0.8, 10.28], [-1.33, 4.38, 11.02], [-4.53, 2.71, 11.23], [-0.02, 6.12, 11.67], [-3.25, 0.98, 11.88], [-2.75, 4.35, 12.78], [-2.43, 0.9, 13.42], [-1.29, 2.28, 13.46], [-1.64, 6.32, 13.68], [-3.96, 4.08, 14.51], [-3.61, 1.19, 14.73], [-0.11, 2.56, 14.77], [-0.42, 6.05, 15.41], [-0.93, 2.49, 16.31], [-2.41, 4.2, 16.46], [-2.24, 0.74, 16.97], [-3.72, 5.96, 17.12], [-4.23, 2.58, 18.02], [-4.55, 6.03, 18.67], [-1.04, 4.65, 18.7], [-0.69, 0.61, 18.93], [-3.01, 2.85, 19.75], [-3.37, 5.74, 19.98], [-2.22, 4.37, 20.01], [-1.9, 0.88, 20.66], [-1.4, 4.44, 21.56], [-4.56, 2.73, 21.71], [-0.09, 6.19, 22.22], [-3.25, 0.98, 22.37], [-2.75, 4.35, 23.27], [-2.43, 0.9, 23.91], [-1.29, 2.28, 23.95], [-1.64, 6.32, 24.17], [-3.96, 4.08, 25.0], [-3.61, 1.19, 25.22], [-0.11, 2.56, 25.26], [-0.42, 6.05, 25.9], [-0.99, 2.46, 26.76], [-2.43, 4.24, 26.93], [-2.21, 0.69, 27.51], [-3.74, 5.98, 27.66], [-4.24, 2.54, 28.44], [-4.52, 5.98, 29.24], [-1.02, 4.76, 29.04], [-0.55, 0.63, 29.65], [-2.8, 2.79, 30.01], [-3.31, 5.61, 30.52], [-2.05, 4.32, 30.43], [-2.38, 0.77, 31.1], [-1.12, 4.2, 31.83], [-4.36, 2.73, 31.61], [-7.01, 1.2, 7.23], [-8.19, 6.43, 6.6], [-0.05, 2.59, 7.99], [-8.99, 6.1, 8.05], [-5.49, 4.72, 8.09], [-5.15, 0.56, 8.71], [-7.3, 2.81, 9.0], [-7.89, 5.65, 9.43], [-6.68, 4.37, 9.4], [-6.52, 0.8, 10.28], [-5.98, 4.38, 11.02], [-9.18, 2.71, 11.23], [-4.67, 6.12, 11.67], [-7.9, 0.98, 11.88], [-7.4, 4.35, 12.78], [-7.08, 0.9, 13.42], [-5.94, 2.28, 13.46], [-6.29, 6.32, 13.68], [-8.62, 4.08, 14.51], [-8.26, 1.19, 14.73], [-4.76, 2.56, 14.77], [-5.07, 6.05, 15.41], [-5.58, 2.49, 16.31], [-7.06, 4.2, 16.46], [-6.89, 0.74, 16.97], [-8.38, 5.96, 17.12], [-8.88, 2.58, 18.02], [-9.2, 6.03, 18.67], [-5.69, 4.65, 18.7], [-5.34, 0.61, 18.93], [-7.67, 2.85, 19.75], [-8.02, 5.74, 19.98], [-6.87, 4.37, 20.01], [-6.56, 0.88, 20.66], [-6.05, 4.44, 21.56], [-9.22, 2.73, 21.71], [-4.74, 6.19, 22.22], [-7.9, 0.98, 22.37], [-7.4, 4.35, 23.27], [-7.08, 0.9, 23.91], [-5.94, 2.28, 23.95], [-6.29, 6.32, 24.17], [-8.62, 4.08, 25.0], [-8.26, 1.19, 25.22], [-4.76, 2.56, 25.26], [-5.07, 6.05, 25.9], [-5.62, 2.51, 26.78], [-7.06, 4.28, 26.98], [-6.81, 0.75, 27.53], [-8.34, 6.06, 27.64], [-8.91, 2.57, 28.38], [-9.1, 6.07, 29.22], [-5.64, 4.61, 29.24], [-5.23, 0.58, 29.6], [-7.57, 2.71, 29.99], [-7.93, 5.64, 30.49], [-6.86, 4.21, 30.51], [-6.71, 0.81, 31.29], [-6.15, 3.95, 32.04], [-9.29, 2.12, 31.54], [-6.97, 6.27, 50.72], [-4.67, 6.18, 50.9], [-6.17, 4.05, 50.91], [-6.97, 2.8, 49.08], [-7.74, 5.1, 48.97], [-6.2, 0.51, 48.97], [-6.97, 6.27, 47.07], [-4.63, 6.26, 47.11], [-6.21, 3.97, 47.11], [-6.97, 2.8, 45.2], [-7.74, 5.1, 45.2], [-6.21, 0.5, 45.2], [-6.97, 6.27, 43.3], [-4.64, 6.26, 43.3], [-6.21, 3.97, 43.3], [-6.97, 2.8, 41.41], [-7.74, 5.1, 41.41], [-6.21, 0.5, 41.41], [-6.97, 6.27, 39.51], [-4.64, 6.26, 39.51], [-6.21, 3.97, 39.51], [-6.96, 2.8, 37.64], [-7.77, 5.13, 37.58], [-6.22, 0.52, 37.65], [-7.06, 6.29, 35.67], [-4.76, 6.3, 35.78], [-6.15, 3.99, 35.79], [-6.93, 2.95, 33.96], [-7.93, 5.0, 34.05], [-6.26, 0.57, 33.58], [-0.77, 1.65, 50.72], [-7.77, 1.56, 50.9], [-9.27, 6.36, 50.91], [-0.77, 5.11, 49.08], [-1.54, 0.48, 48.97], [-9.3, 2.82, 48.97], [-0.77, 1.65, 47.07], [-7.74, 1.64, 47.11], [-9.31, 6.28, 47.11], [-0.77, 5.11, 45.2], [-1.54, 0.48, 45.2], [-9.31, 2.82, 45.2], [-0.77, 1.65, 43.3], [-7.74, 1.64, 43.3], [-9.31, 6.28, 43.3], [-0.77, 5.11, 41.41], [-1.54, 0.48, 41.41], [-9.31, 2.82, 41.41], [-0.77, 1.65, 39.51], [-7.74, 1.64, 39.51], [-9.31, 6.28, 39.51], [-0.78, 5.13, 37.62], [-1.53, 0.48, 37.66], [-9.3, 2.81, 37.6], [-0.73, 1.66, 35.69], [-7.68, 1.63, 35.75], [-0.15, 6.38, 35.69], [-0.87, 5.1, 33.84], [-1.72, 0.4, 33.39], [-9.18, 2.61, 33.79], [-3.87, 3.96, 50.72], [-1.57, 3.87, 50.9], [-3.07, 1.74, 50.91], [-3.87, 0.49, 49.08], [-4.64, 2.79, 48.97], [-3.1, 5.13, 48.97], [-3.87, 3.96, 47.07], [-1.53, 3.95, 47.11], [-3.11, 1.66, 47.11], [-3.87, 0.49, 45.2], [-4.64, 2.79, 45.2], [-3.11, 5.13, 45.2], [-3.87, 3.96, 43.3], [-1.54, 3.95, 43.3], [-3.11, 1.66, 43.3], [-3.87, 0.49, 41.41], [-4.64, 2.79, 41.41], [-3.11, 5.13, 41.41], [-3.87, 3.96, 39.51], [-1.54, 3.95, 39.51], [-3.11, 1.66, 39.51], [-3.88, 0.48, 37.65], [-4.61, 2.76, 37.61], [-3.11, 5.12, 37.58], [-3.85, 3.91, 35.71], [-1.51, 3.89, 35.7], [-3.02, 1.54, 35.72], [-3.94, 0.37, 33.99], [-4.59, 2.59, 33.95], [-3.18, 5.18, 33.96]], "largest_force_eV_per_A": 0.079}, "notes_on_the_results": {"warnings": ["Alone, the slab of Ag₂GeO₃ has rearranged, moving an atom of Ag by 1.9 Å. Its bare levels are that slab's, and the work is measured against it."]}, "run_times": ["structure search with the learned potential PET-MAD and D3 (210 atoms): 545 s on 16 vCPUs (AMD EPYC).", "r²SCAN+rVV10 potentials and edges of a bulk crystal in our DFT code, 2 runs (3 to 24 atoms): 9 to 10 s each on 16 vCPUs (AMD EPYC, Intel Xeon).", "HSE06 band edges of a bulk crystal in our DFT code (24 atoms): 21 s on 60 vCPUs (AMD EPYC).", "HSE06 band edges of a bulk crystal in our DFT code (3 atoms): 5 s on 16 vCPUs (Intel Xeon).", "r²SCAN+rVV10 relaxation of a slab in our DFT code, 3 runs (90 to 210 atoms): 44 to 1,066 s each on 16 vCPUs (AMD EPYC).", "r²SCAN+rVV10 single point of a slab in our DFT code, 3 runs (90 to 210 atoms): 49 to 276 s each on 16 vCPUs (AMD EPYC)."]}